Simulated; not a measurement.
{"formula": "CsPmMo2O8", "space_group": "P-3m1", "property": "refractive index and optical absorption", "method": {"name": "r²SCAN by independent particles, moved to HSE06's gap, without excitons, local fields, phonons or spin–orbit coupling", "program": "our DFT code", "known_error": "We have no test with 4f electrons held in the core, and in our tests on 54 other crystals with direct gaps over 1.2 eV, it missed the refractive index measured below the gap by 3% on average."}, "notes": ["The 4f electrons of Pm are held in the core, so every transition from or to them is missing, and the real crystal can absorb light below these onsets.", "The onsets share the error of HSE06's gap. In our tests on 35 oxides of early transition metals to which it gave over 4 eV, HSE06's gap was always wider than the measured one, mostly an edge of absorption, by 1.0 eV on average.", "The remaining notes are on the crystal's structure and ground state.", "Pm is calculated as trivalent, with its 4f electrons held in the core, so their moment and levels are left out. Its PAW file is pslibrary's, regenerated with an added f projector that was set by agreement with VASP.", "The gap in r²SCAN is usually too narrow, but the 4f levels that are left out, above all Pr's and Tb's, can really lie inside a wide gap, and make the real one narrower still."], "caution": "The crystal's structure or ground state is in some doubt; see the notes after the results.", "structure": {"cell": {"a": 6.093, "c": 8.275}, "sites": [["Cs", "1a", 0, 0, 0], ["Pm", "1b", 0, 0, 0.5], ["Mo", "2d", "1/3", "2/3", 0.2563], ["O", "2d", "1/3", "2/3", 0.0483], ["O", "6i", 0.1736, 0.8264, 0.3258]], "relaxed_in": "r²SCAN", "starting_structure": "a guess, made by putting other elements into another crystal's structure, and relaxing or resizing it with learned potentials"}, "values": {"refractive_index_at_long_wavelengths": 1.75, "electronic_permittivity": 3.08, "refractive_index_at_589_nm": 1.79, "refractive_index_at_589_nm_by_polarisation": {"across c": 1.78, "along c": 1.81}, "birefringence_at_long_wavelengths": 0.037, "birefringence_at_589_nm": 0.038, "abbe_number": 31, "onset_of_direct_absorption_at_1_per_μm_eV": 5.63, "onset_above_band_gap_eV": 0.07, "onset_of_direct_absorption_at_10_per_μm_eV": 5.77, "direct_absorption_at_589_nm_per_μm": 0, "efficiency_of_an_ideal_solar_cell_0.5_μm_thick_by_direct_absorption_percent": 0.0}, "ground_state": {"method": "r²SCAN", "program": "our DFT code", "energy_above_hull_meV_per_atom": 42, "magnetic_order_without_4f_moments": "none"}, "notes_on_the_results": {"notes": ["Every transition is moved up by 1.04 eV, which makes the least direct gap 5.59 eV, as in HSE06. The band gap in HSE06 is 5.56 eV, and without phonons nothing is absorbed between the two.", "The transition across r²SCAN's least direct gap, at Γ, is forbidden or nearly so: its Kane energy 2|p|²/m is under 0.01 eV. The first transition at that point whose mean Kane energy is 1 eV or more lies 0.09 eV higher.", "The polarisations' onsets lie close together: their spread, from where one reaches 1 per μm to where all do, is 0.02 eV.", "Up to 13 eV, the mean ε₂, smoothed by 0.1 eV, has peaks of 6.0 at 6.3 eV, 4.0 at 8.7 eV and 3.3 at 10.9 eV.", "The remaining notes are on the crystal's structure and ground state.", "The crystal lies 42 meV per atom above another structure of this formula, one built by analogy with a form of CsSmMo₂O₈, in space group P2/c."]}, "run_times": {"this_property": ["Our DFT code, HSE06 single point with band energies (12 atoms, 18 k-points, bands at 2 k-points): 36 s on 16 vCPUs (Intel Xeon).", "Our DFT code, r²SCAN single point with independent-particle optics (12 atoms, 100 k-points, 114 bands, k·p interpolation between the k-points): 53 s on 4 vCPUs (Intel Xeon).", "Our DFT code, r²SCAN single point with independent-particle optics (12 atoms, 100 k-points, 1 k-point for the optics, 45 empty bands): 20 s on 4 vCPUs (Intel Xeon).", "Together these used 14 vCPU-minutes."]}}